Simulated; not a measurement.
{"formula": "La2Pd9Al16", "space_group": "Immm", "property": "plasma frequency and Fermi velocity", "method": {"name": "r²SCAN", "program": "The DFT code and BoltzTraP2 26.3.1", "known_error": "In our tests on 28 metals, its plasma frequencies missed the measured ones by 13% in the median and were mostly too high, most of all in the magnets Fe and FeSn, at 1.7 and 2.6 times the measured."}, "notes": ["BoltzTraP2 interpolated the bands from 1483 irreducible k-points. The sums over the Fermi surface are at 300 K, without spin–orbit coupling. The plasma frequency is Drude's, unscreened. All electrons are taken to have one mean free path λ, which isn't calculated. Correlations that make electrons heavier are left out."], "values": {"plasma_frequency_eV": 4.22, "rms_fermi_velocity_1e5_m_per_s": 6.76, "resistivity_times_mean_free_path_1e-16_ohm_m2": 19.5, "lowest_plasma_frequency_eV": 2.55, "highest_plasma_frequency_eV": 5.91, "resistivity_times_mean_free_path_along_best_axis_1e-16_ohm_m2": 10.4, "resistivity_times_mean_free_path_along_worst_axis_1e-16_ohm_m2": 48.6}, "structure": {"cell": {"a": 4.199, "b": 11.779, "c": 18.408}, "sites": [["La", "4i", 0, 0, 0.23], ["Pd", "2a", 0, 0, 0], ["Pd", "4h", 0, 0.2639, 0.5], ["Pd", "4j", 0.5, 0, 0.3785], ["Pd", "8l", 0, 0.3125, 0.3402], ["Al", "4g", 0, 0.3824, 0], ["Al", "4j", 0.5, 0, 0.0853], ["Al", "8l", 0, 0.1198, 0.3957], ["Al", "8l", 0, 0.1724, 0.0805], ["Al", "8l", 0, 0.3055, 0.2033]], "relaxed_in": "r²SCAN", "starting_structure": "a guess, made by putting other elements into another crystal's structure, and relaxing or resizing it with learned potentials"}, "ground_state": {"method": "r²SCAN", "program": "dft", "energy_above_hull_meV_per_atom": 0, "magnetic_order": "none"}, "notes_on_the_results": {"notes": ["The plasma frequency is 5.91 eV along a, 3.46 along b and 2.55 along c, with a root mean square of 4.22. On their own k-mesh, these sums have 0.25 states per eV and atom at the Fermi level.", "The resistivity times λ is 10.4 × 10⁻¹⁶ Ω m² along a, 26.9 along b and 48.6 along c, with a harmonic mean of 19.5."]}, "run_times": {"this_property": ["r²SCAN single point with band energies, 11 runs (27 atoms, 144 k-points): from 17 s (bands at 44 k-points) to 95 s (bands at 320 k-points) on 16 vCPUs (AMD EPYC), summing to 12 min.", "BoltzTraP2, band interpolation and Boltzmann transport, 5 runs (27 atoms, 13 bands): from 3 s (44 irreducible k-points) to 19 s (1,483 irreducible k-points) on 4 vCPUs (AMD EPYC), summing to 40 s.", "Together these used 3.2 vCPU-hours."]}}